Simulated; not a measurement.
{"property": "nucleation of a metal on a surface: a small cluster, flat against heaped", "metal": "Bi", "atoms": 4, "substrate": "Ru(0001)", "series": ["Bi clusters on Ru(0001), by the number of atoms", "Clusters of 4 atoms on Ru(0001), by the metal", "Clusters of 4 Bi atoms, by the substrate"], "slab": "The slab was cut from the bulk crystal, and its lowest 32 atoms are held. Its cell has 64 atoms.", "method": "Plane-wave PAW DFT, with a dipole correction, a 3×3 k-mesh and 0.15 eV of Gaussian smearing, from which the energies are extrapolated to none. r²SCAN+rVV10 (cutoff 450 eV) chose the structures. RPBE (420 eV) and PBEsol (420 eV) relaxed those again wherever they give a value, with no wider search. Each of these has its own lattice constant, with r²SCAN+rVV10's c/a. In the DFT code each final energy had a search for lower electronic states with collinear spins, which doesn't try every magnetic order. There is no spin–orbit, zero-point or thermal term, and no vibrations were calculated. The free atom is in each method's lowest state, which needn't be the real atom's.", "search": "The learned potentials PET-MAD-S v1.6.0 and PET-OMat-S v1.0.0 (with D3) relaxed 216 random, grown and altered starts, and any that split or came within 4.3 Å of its periodic image was dropped. r²SCAN+rVV10 at 450 eV on a 2×2 k-mesh shifted off Γ began to relax 11 of their low structures, and went on with 5, of which 3 had the full settings. A potential also chose some of the relaxations' steps, but every structure here ends on DFT's own forces (at most 0.06 eV/Å, or 0.08 in the other relaxed methods).", "definitions": "A cluster is heaped if an atom sits on top of others, or stands over 1.2 Å above one and clearly further from the slab, so an upright one counts. Any other is called flat, and can be tilted, puckered or even three-dimensional. Either may be a saddle. One under which a bond of the slab has parted counts apart, as reacted. Reactions, alloying and defects weren't searched for. But for their difference, the energies are of the lower of flat and heaped, and a positive binding is a gain.", "known_errors": "This method missed our own marks against measurements. In r²SCAN+rVV10, dimers' binding on metals had a median error of 47% (0.09 eV; always guessing the measured median gives 34%), too strong in 6 of 14, with the right sign in 10 of 11 changes over 0.1 eV. Lone atoms' binding, nearly all on metals, had a median error of 26% (0.53 eV; always guessing the measured median gives 15%), too strong in 21 of 26, with the right sign in 48 of 62 changes over 0.1 eV. Whether the flat cluster of six is the lower gave the observed wetting in 50 of 59 pairs, and wrongly said 'wets' in 9 and 'does not wet' in 0, while guessing that metals alone are wetted gets 50. No nitride, silica or passivated face was among these. A search of twice the effort from another seed, on 25 random pairs of this sort, ended over 0.1 eV lower for 8 of 129 structures and as much higher for 1 (by at most 1.2 eV, or 11% of that one's binding against free atoms). It found 6 forms that the first hadn't, and missed 3. With a denser mesh (and a metal one layer thicker) or a wider sheet, the binding per atom of 12 clusters of four against free atoms moved by at most 0.09 eV (2%). Heaped less flat moved by at most 0.11 eV (10% of its mean size), but for one case whose new search missed the lowest heap, by 2.0 eV.", "doubts": ["Some of these results are doubtful; see the notes after them."], "energies_eV": {"heaped less flat, for the whole cluster (positive if flat is lower)": {"r²SCAN+rVV10": 3.68, "RPBE": 3.07, "PBEsol": 3.4}, "binding per atom, against lone adatoms": {"r²SCAN+rVV10": 0.05, "RPBE": 0.03, "PBEsol": 0.06}, "binding of the last atom, against a lone adatom": {"r²SCAN+rVV10": 0.02, "RPBE": -0.03, "PBEsol": 0.02}, "binding per atom, against free atoms": {"r²SCAN+rVV10": 4.35, "RPBE": 3.63, "PBEsol": 4.63}, "binding against two clusters, of 2 and 2 atoms": {"r²SCAN+rVV10": 0.03, "RPBE": -0.05, "PBEsol": 0.02}}, "agreement_on_the_sign": {"heaped less flat, for the whole cluster (positive if flat is lower)": "all 3 methods agree", "binding per atom, against lone adatoms": "too close to tell, as a value is within 0.04 eV of zero"}, "structures_in_r²SCAN+rVV10": {"surface_cell_ang": [[10.79, 0.0], [5.39, 9.34]], "flat": {"shape": "planar", "raised_atoms": 0, "distances_between_neighbours_ang": [3.39, 3.4, 3.44], "each_atom's_nearest_in_the_slab_ang": ["Ru 2.70, Ru 2.78, Ru 2.81", "Ru 2.70, Ru 2.71, Ru 2.88", "Ru 2.72, Ru 2.72, Ru 2.83", "Ru 2.68, Ru 2.81, Ru 2.85"], "heights_over_the_clean_slab's_highest_atom_but_H_ang": [2.31, 2.25, 2.27, 2.3], "largest_move_of_a_slab_atom_but_H_ang": 0.08, "bader_charge_e": 0.75, "atoms'_Hirshfeld_moments_muB": [0.0, 0.0, 0.0, 0.0], "moment_of_the_cell_muB": 0.0, "work_function_eV": 4.32, "binding_within_the_cluster_lifted_off_and_frozen_eV": 3.36, "binding_of_that_frozen_cluster_to_the_slab_eV": 14.04, "distance_to_its_periodic_image_ang": 4.9, "atoms_from_its_middle_ang": ["Bi -2.21 0.46 0.02", "Bi -2.03 -2.97 -0.03", "Bi 3.53 0.31 -0.01", "Bi 0.71 2.19 0.02"], "nearest_slab_atoms_ang": ["Ru 0.66 3.58 -2.28", "Ru -3.44 -3.50 -2.28", "Ru -3.40 1.20 -2.29", "Ru -0.61 -3.51 -2.27", "Ru 3.35 -1.17 -2.29", "Ru 4.73 1.21 -2.28", "Ru -2.03 -1.13 -2.25", "Ru -0.70 1.18 -2.24", "Ru 2.04 1.18 -2.25"]}, "heaped": {"shape": "three-dimensional", "raised_atoms": 1, "distances_between_neighbours_ang": [3.09, 3.09, 3.1, 3.44, 3.44, 3.45], "each_atom's_nearest_in_the_slab_ang": ["Ru 4.83", "Ru 2.65, Ru 2.84, Ru 2.87", "Ru 2.65, Ru 2.84, Ru 2.87", "Ru 2.65, Ru 2.84, Ru 2.87"], "heights_over_the_clean_slab's_highest_atom_but_H_ang": [4.69, 2.32, 2.32, 2.32], "largest_move_of_a_slab_atom_but_H_ang": 0.12, "bader_charge_e": 0.63, "atoms'_Hirshfeld_moments_muB": [0.6, 0.0, 0.0, 0.0], "moment_of_the_cell_muB": 0.8, "work_function_eV": 4.0, "binding_within_the_cluster_lifted_off_and_frozen_eV": 6.54, "binding_of_that_frozen_cluster_to_the_slab_eV": 7.17, "distance_to_its_periodic_image_ang": 7.3, "atoms_from_its_middle_ang": ["Bi -0.01 0.01 1.78", "Bi -0.03 1.99 -0.59", "Bi 1.74 -0.96 -0.59", "Bi -1.70 -1.03 -0.59"], "nearest_slab_atoms_ang": ["Ru -2.76 -1.60 -2.95", "Ru 0.00 3.19 -2.95", "Ru 2.77 -1.60 -2.95", "Ru 0.01 -1.59 -2.79", "Ru 1.38 0.80 -2.79", "Ru -1.38 0.79 -2.79"]}}, "lone_adatom": {"binding_against_the_free_atom_eV": {"r²SCAN+rVV10": 4.3, "RPBE": 3.6, "PBEsol": 4.57}, "in_r²SCAN+rVV10": {"each_atom's_nearest_in_the_slab_ang": ["Ru 2.73, Ru 2.73, Ru 2.73"], "heights_over_the_clean_slab's_highest_atom_but_H_ang": [2.21], "largest_move_of_a_slab_atom_but_H_ang": 0.08, "bader_charge_e": 0.24, "atoms'_Hirshfeld_moments_muB": [0.0], "moment_of_the_cell_muB": 0.0, "work_function_eV": 4.86}}, "free_atom's_unpaired_electrons": {"r²SCAN+rVV10": 3.0, "RPBE": 3.0, "PBEsol": 3.0}, "clean_slab_in_r²SCAN+rVV10": {"work_function_eV": 5.15}, "other_runs": "Those of the lone adatom, the clean slab and the other references are in this pair's record of two atoms, and each smaller cluster's in its own.", "notes_on_the_results": {"doubts": ["With 4 Bi a learned potential gave a lower structure that came too near its periodic image, such as an endless chain, so a larger cell may hold a lower and longer shape."]}, "run_times": ["search for a cluster's structures on the learned potential PET-MAD-S v1.6.0 (68 atoms): 482 s on 8 vCPUs (AMD EPYC).", "search for a cluster's structures on the learned potential PET-OMat-S v1.0.0 (68 atoms): 273 s on 8 vCPUs (AMD EPYC).", "r²SCAN+rVV10 points of a first look at a cluster (first steps chosen on PET-MAD-S v1.6.0, corrected to them), in the DFT code, 5 runs (68 atoms): 63 to 206 s each on 8 vCPUs (AMD EPYC, Intel Xeon).", "r²SCAN+rVV10 points of a first look at a cluster (first steps chosen on PET-OMat-S v1.0.0, corrected to them), in the DFT code, 6 runs (68 atoms): 77 to 173 s each on 8 vCPUs (AMD EPYC, AMD EPYC 9755, Intel Xeon).", "r²SCAN+rVV10 points that relax a cluster, with the search for lower states (first steps chosen on PET-OMat-S v1.0.0, corrected to them), in the DFT code, 3 runs (68 atoms): 1,612 to 7,483 s each on 16 vCPUs (AMD EPYC 9755, Intel Xeon).", "RPBE points that relax a cluster, with the search for lower states (first steps chosen on PET-OMat-S v1.0.0, corrected to them), in the DFT code, 2 runs (68 atoms): 370 to 892 s each on 16 vCPUs (Intel Xeon, Intel Xeon Platinum 8259CL).", "PBEsol points that relax a cluster, with the search for lower states (first steps chosen on PET-OMat-S v1.0.0, corrected to them), in the DFT code, 2 runs (68 atoms): 366 to 394 s each on 16 vCPUs (AMD EPYC, Intel Xeon).", "r²SCAN+rVV10 single points of a cluster lifted off its slab, with the search for lower states, in the DFT code, 2 runs (4 atoms): 108 to 174 s each on 8 vCPUs (AMD EPYC 9755)."]}